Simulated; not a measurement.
{"property": "how strain changes a point defect's energies", "host": "zinc-blende InP", "formula": "InP", "defect": "Ti on a site of In", "symbol": "Ti_In", "method": "Plane-wave PAW DFT, in a supercell of 256 sites with one k-point away from Γ, Gaussian smearing of 0.01 eV and no symmetry, at 0 K and without vibrations, dispersion or spin–orbit coupling. Each charge starts from its own lowest site, structure and spin, which a search of many sites, rebonded shapes and random moves had found in r²SCAN and HSE06, without strain. HSE06 relaxed the atoms to 0.005 eV/Å without strain, and to 0.01 at each strain of the series. DD-r²SCAN and r²SCAN each moved the atoms again, without strain. Each method has its own lattice and elastic constants, and its cutoff's middle is 390 eV in HSE06, 450 eV in DD-r²SCAN and 450 eV in r²SCAN. DD-r²SCAN is a dielectric-dependent global hybrid on r²SCAN, whose 10.3% of exact exchange is the inverse of r²SCAN's optical permittivity. Each relaxed cell was searched for lower electronic states, with an open shell's net spin held. A strained one starts from the unstrained structure and magnetic order, so another form may come lower under strain. Dipoles come from the stress less the perfect supercell's, averaged over the defect's own symmetry. Charged formation energies have Kumagai and Oba's correction, with r²SCAN's static permittivity and its slope in the strain. Their dipoles take the band edge's own slope, in place of the program's estimated offset.", "known_error": "Against measurements, and as a share of their mean size, HSE06 missed the volumes of 12 dopants in Si, Ge, GaAs and diamond by 20% on average, the pressure shifts of 16 levels in Si, Ge, GaAs and InP by 19%, and the traceless dipoles of 6 defects in Si and diamond by 26%, with every clear sign right. Most of those levels' shifts are largely the band's own. No other host was checked, and so no oxide or nitride.", "definitions": "Strain and stress are positive in tension. The conventional cell's a lies along x and its b in the plane of x and y, and tensors are listed as xx, yy, zz, yz, xz and xy. The elastic dipole is minus the formation energy's slope in the strain, with the atoms' chemical potentials fixed. The relaxation volume is that energy's slope in the pressure, where 1 Å³ is 6.24 meV/GPa. It's the crystal's change of volume at a fixed number of sites. An atom's listed neighbours are only its nearest, and may leave out bonds that are over about a tenth longer. A charged defect's values depend on where its electrons go, and have the Fermi level tied to the valence band's top unless they name the conduction band. Where a strain splits either edge, dipoles and slopes take its mean, while the series takes the highest valence state and the lowest conduction one. Under biaxial strain the crystal is a film on the named plane with a free face, and under uniaxial stress a bar along the named direction with free sides, both by linear elasticity. Slopes are for the printed orientation under each equivalent plane or direction. The series takes at each sign the one that lowers the energy most, as if the defect could turn. Each charge is oriented and turned by itself, so the difference of two charges' printed slopes needn't be a level's.", "notes": [], "host_crystal": {"space_group": "F-43m", "a_b_c_Å": {"HSE06": [5.902, 5.902, 5.902], "DD-r²SCAN": [5.892, 5.892, 5.892], "r²SCAN": [5.907, 5.907, 5.907]}, "volume_per_atom_Å3": {"HSE06": 25.7, "DD-r²SCAN": 25.57, "r²SCAN": 25.76}, "bulk_modulus_GPa": {"HSE06": 69, "DD-r²SCAN": 71, "r²SCAN": 68}, "elastic_constants_in_HSE06_GPa": {"C11": 100, "C12": 54, "C44": 47}, "band_gap_eV": {"HSE06": 1.36, "DD-r²SCAN": 1.53, "r²SCAN": 1.03}, "gap_under_pressure_meV_per_GPa": {"HSE06": 88.5, "DD-r²SCAN": 87.7, "r²SCAN": 85.5}, "dipole_to_add_per_unit_charge_for_the_conduction_band_in_HSE06_eV": [6.1, 6.1, 6.1, 0.0, 0.0, 0.0]}, "states": [{"charge": 1, "net_spin_μB": 0, "structure_in_HSE06": {"point_group_within_0.04_Å": "-43m", "in_words": "One Ti has 4 P at 2.41 Å, and lies on a site of In, which in the perfect crystal has 4 neighbours at a mean 2.56 Å.", "nearest_atoms_Å": ["Ti 0.00 0.00 0.00", "P 1.39 -1.39 1.39", "P -1.39 -1.39 -1.39", "P 1.39 1.39 -1.39", "P -1.39 1.39 1.39"]}, "Bader_charges_and_volumes_in_HSE06": "Ti +1.68 e and 12.0 Å³; the perfect host's In +0.99 e and 21.4 Å³; the perfect host's P -0.99 e and 30.0 Å³", "elastic_dipole_eV": {"HSE06": [-2.8, -2.8, -2.8, 0.0, 0.0, 0.0], "DD-r²SCAN": [-2.7, -2.7, -2.7, 0.0, 0.0, 0.0], "r²SCAN": [-2.6, -2.6, -2.6, 0.0, 0.0, 0.0]}, "relaxation_volume_Å3": {"HSE06": -6.5, "DD-r²SCAN": -6.1, "r²SCAN": -6.1}, "relaxation_volume_with_the_Fermi_level_at_the_conduction_band_Å3": {"HSE06": 7.6, "DD-r²SCAN": 8.0, "r²SCAN": 7.6}, "slopes_of_the_formation_energy": {"meV_per_%_of_biaxial_strain": {"(0 0 1), (0 1 0), (1 0 0)": {"HSE06": 26, "DD-r²SCAN": 24, "r²SCAN": 24}}, "meV_per_%_of_strain_under_uniaxial_stress": {"[1 1 0], [1 -1 0], [1 0 -1], [0 1 1], [0 1 -1], [1 0 1]": {"HSE06": 13, "DD-r²SCAN": 12, "r²SCAN": 12}}}}, {"charge": 0, "net_spin_μB": 1, "structure_in_HSE06": {"point_group_within_0.04_Å": "-42m", "in_words": "One Ti has 4 P at 2.47 Å, and lies on a site of In, which in the perfect crystal has 4 neighbours at a mean 2.56 Å. The largest moments, in μB, are 0.90 on Ti.", "nearest_atoms_Å": ["Ti 0.00 0.00 0.00", "P -1.45 -1.42 -1.42", "P 1.45 1.42 -1.42", "P 1.45 -1.42 1.42", "P -1.45 1.42 1.42"]}, "Bader_charges_and_volumes_in_HSE06": "Ti +1.58 e and 13.0 Å³", "elastic_dipole_eV": {"HSE06": [-1.6, -2.7, -2.7, 0.0, 0.0, 0.0], "DD-r²SCAN": [-1.6, -2.8, -2.8, 0.0, 0.0, 0.0], "r²SCAN": [-1.8, -2.9, -2.9, 0.0, 0.0, 0.0]}, "relaxation_volume_Å3": {"HSE06": -5.4, "DD-r²SCAN": -5.3, "r²SCAN": -6.0}, "slopes_of_the_formation_energy": {"meV_per_%_of_biaxial_strain": {"(0 0 1), (0 1 0)": {"HSE06": 14, "DD-r²SCAN": 13, "r²SCAN": 15}, "(1 0 0)": {"HSE06": 37, "DD-r²SCAN": 38, "r²SCAN": 39}}, "meV_per_%_of_strain_under_uniaxial_stress": {"[1 1 0], [1 -1 0], [1 0 -1], [1 0 1]": {"HSE06": 7, "DD-r²SCAN": 7, "r²SCAN": 8}, "[0 1 1], [0 1 -1]": {"HSE06": 18, "DD-r²SCAN": 19, "r²SCAN": 20}}}}], "levels": [{"transition": "(+1/0)", "above_the_valence_band_eV": {"HSE06": 0.59, "DD-r²SCAN": 0.73, "r²SCAN": 0.66}, "growth_of_its_distance_from_the_valence_band_meV_per_GPa": {"HSE06": 7, "DD-r²SCAN": 5, "r²SCAN": 0}, "growth_of_its_distance_from_the_conduction_band_meV_per_GPa": {"HSE06": 81, "DD-r²SCAN": 83, "r²SCAN": 85}}], "agreement_of_the_methods": "Each of the defect's volumes and slopes has 3 methods. Of the 10 that aren't close to zero, they agree on every sign, and their range is a median 9% of the largest size. They agree on the order of the charges' volumes.", "series_in_HSE06": {"hydrostatic_pressure": {"volume_change_%": [-1.5, 0.0, 1.5], "pressure_GPa": [1.08, 0.0, -1.0], "band_gap_eV": [1.456, 1.364, 1.272], "charge_+1": {"change_in_formation_energy_meV": [-43, 0, 42], "the_same_at_the_conduction_band_meV": [49, 0, -51], "mean_distance_from_Ti_to_its_4_nearest_P_Å": [2.399, 2.41, 2.42]}, "charge_0": {"change_in_formation_energy_meV": [-36, 0, 34], "mean_distance_from_Ti_to_its_4_nearest_P_Å": [2.46, 2.473, 2.485]}, "(+1/0)_above_the_valence_band_eV": [0.6, 0.593, 0.586]}, "biaxial_strain_on_(0 0 1)_unless_another_is_named": {"strain_%": [-2.0, -1.0, 0.0, 1.0, 2.0], "stress_GPa": [-2.05, -0.99, 0.0, 0.94, 1.82], "volume_change_per_unit_strain": 0.93, "band_gap_eV": [1.398, 1.384, 1.364, 1.24, 1.119], "rise_of_the_valence_top_beyond_its_mean_slope_meV": [75, 36, 0, 66, 127], "what_spin–orbit_coupling_would_add_to_that_rise_meV": [-3, -2, 0, -21, -28], "charge_+1": {"change_in_formation_energy_meV": [7, 6, 0, 89, 168], "the_same_at_the_conduction_band_meV": [41, 26, 0, -35, -77], "mean_distance_from_Ti_to_its_4_nearest_P_Å": [2.398, 2.404, 2.41, 2.416, 2.423]}, "charge_0": {"plane": ["(1 0 0)", "(1 0 0)", null, "(0 0 1)", "(0 0 1)"], "change_in_formation_energy_meV": [-87, -40, 0, 10, 14], "mean_distance_from_Ti_to_its_4_nearest_P_Å": [2.459, 2.465, 2.473, 2.481, 2.489]}, "(+1/0)_above_the_valence_band_eV": [0.498, 0.547, 0.593, 0.514, 0.439]}, "uniaxial_stress_along_[1 1 0]_unless_another_is_named": {"strain_%": [-1.0, 0.0, 1.0], "stress_GPa": [-0.97, 0.0, 0.94], "volume_change_per_unit_strain": 0.46, "band_gap_eV": [1.339, 1.364, 1.302], "rise_of_the_valence_top_beyond_its_mean_slope_meV": [51, 0, 32], "what_spin–orbit_coupling_would_add_to_that_rise_meV": [-18, 0, -8], "charge_+1": {"change_in_formation_energy_meV": [36, 0, 43], "the_same_at_the_conduction_band_meV": [11, 0, -19], "mean_distance_from_Ti_to_its_4_nearest_P_Å": [2.407, 2.41, 2.413]}, "charge_0": {"direction": ["[0 1 1]", null, "[1 1 0]"], "change_in_formation_energy_meV": [-20, 0, 5], "mean_distance_from_Ti_to_its_4_nearest_P_Å": [2.469, 2.473, 2.477]}, "(+1/0)_above_the_valence_band_eV": [0.536, 0.593, 0.555]}}, "run_times": ["HSE06 relaxation and search for lower states of the perfect supercell, in the DFT code (256 atoms): 72 s on one H200.", "HSE06 relaxation and search for lower states, in the DFT code, 2 runs (256 atoms): 84 to 186 s each on one H100.", "HSE06 relaxations and searches for lower states under strain of the perfect supercell, in the DFT code, 5 runs (256 atoms): 112 to 225 s each on one H200.", "HSE06 relaxations and searches for lower states under strain, in the DFT code, 2 runs (256 atoms): 668 to 1,335 s each on one H100.", "DD-r²SCAN relaxation and search for lower states of the perfect supercell, in the DFT code (256 atoms): 83 s on one H200.", "DD-r²SCAN relaxation and search for lower states, in the DFT code, 2 runs (256 atoms): 112 to 214 s each on one H100.", "r²SCAN relaxation and search for lower states of the perfect supercell, in the DFT code (256 atoms): 167 s on 32 vCPUs (AMD EPYC).", "r²SCAN relaxation and search for lower states, in the DFT code, 2 runs (256 atoms): 408 to 970 s each on 32 vCPUs (AMD EPYC)."]}